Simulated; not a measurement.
{"series": "Substitution in water of C=C[Si:1](OC)(OC)[O:2]C, with 3 further water molecules", "what_changes": "the etchant", "about": "These values are gathered from the members' own records, and the series may have further members that aren't given here. A pair of members is compared in the methods that have both. The methods disagree on it if two put it in opposite orders, each by more than any stated margin, and it's otherwise too close to tell if one is within that margin. Signs are counted likewise. A percentage is null where the mean size is within the margin. Agreement between methods doesn't show that they're right.", "quantities": [{"quantity": "the free-energy barrier at 25 °C, in kJ/mol, as the largest rise from the separate reactants, their complex or an intermediate", "methods_and_checks": ["Each cluster is a free molecule, whose name gives the bond that breaks after a dash, or as atoms 1 and 2 of its SMILES, and one step's rate isn't a film's etch rate. The functionals' values are def2-TZVPD single points by PySCF 2.15.1, in SMD water unless another continuum is named, on B3LYP-D4's structures, which a learned potential proposed, and with B3LYP-D4's vibrations. Any CCSD(T) is Psi4 1.11's DLPNO, with MP2's correction to the basis limit and ωB97M-V's solvation. The separate reactants are the cluster alone, and the etchant with its waters, each at 1 mol/L but for water, which is pure. Every method's barrier is along the path whose top is the lowest found by ωB97M-V, though it may start from a minimum beside that path, and every method's highest free energy is on that same path, which needn't be the lowest by the other methods. These calculations missed their check against measurements. ωB97M-V's barriers are 13 kJ/mol (17%) off on average for molecules in water, and order 49 of 53 clearly different pairs rightly, but its differences are about as far off as the measured ones are large. Against films' etch rates it's 27 kJ/mol (30%) off for Si, Ge and their compounds, and 44 (54%) too low for metals' oxides. It orders only 24 of 35 clear pairs of films rightly, and wrongly makes nitride faster than silica in dilute HF, and Ge slower than Si in H₂O₂.", "Water's own path also runs in such a bath, so a barrier above water's doesn't mean that this etchant slows the step.", {"for": ["H₃O⁺ (hydrolysis)"], "about": "H₃O⁺ has to stay beside the bond, and one of its own few waters attacks, so its barrier is probably higher than in a bath. "}], "members": [{"member": "OH⁻", "note": "Associative.", "ωB97M-V": 69.3, "PBE0-D3(BJ)": 75.6, "r²SCAN-D4": 65.6, "LC-ωPBE-D3(BJ)": 77.2, "CCSD(T)": 75.2, "ωB97M-V in C-PCM": 74.2}, {"member": "H₃O⁺ (hydrolysis)", "note": "Associative.", "PBE0-D3(BJ)": 82.8, "r²SCAN-D4": 77.9, "LC-ωPBE-D3(BJ)": 81.4, "CCSD(T)": 80.9, "ωB97M-V in C-PCM": 77.7}]}, {"quantity": "the path's highest free energy above the separate reactants at 25 °C, in kJ/mol", "methods_and_checks": ["Each cluster is a free molecule, whose name gives the bond that breaks after a dash, or as atoms 1 and 2 of its SMILES, and one step's rate isn't a film's etch rate. The functionals' values are def2-TZVPD single points by PySCF 2.15.1, in SMD water unless another continuum is named, on B3LYP-D4's structures, which a learned potential proposed, and with B3LYP-D4's vibrations. Any CCSD(T) is Psi4 1.11's DLPNO, with MP2's correction to the basis limit and ωB97M-V's solvation. The separate reactants are the cluster alone, and the etchant with its waters, each at 1 mol/L but for water, which is pure. Every method's barrier is along the path whose top is the lowest found by ωB97M-V, though it may start from a minimum beside that path, and every method's highest free energy is on that same path, which needn't be the lowest by the other methods. These calculations missed their check against measurements. ωB97M-V's barriers are 13 kJ/mol (17%) off on average for molecules in water, and order 49 of 53 clearly different pairs rightly, but its differences are about as far off as the measured ones are large. Against films' etch rates it's 27 kJ/mol (30%) off for Si, Ge and their compounds, and 44 (54%) too low for metals' oxides. It orders only 24 of 35 clear pairs of films rightly, and wrongly makes nitride faster than silica in dilute HF, and Ge slower than Si in H₂O₂.", "Water's own path also runs in such a bath, so a barrier above water's doesn't mean that this etchant slows the step.", {"for": ["H₃O⁺ (hydrolysis)"], "about": "H₃O⁺ has to stay beside the bond, and one of its own few waters attacks, so its barrier is probably higher than in a bath. "}], "members": [{"member": "OH⁻", "ωB97M-V": 69.3, "PBE0-D3(BJ)": 75.6, "r²SCAN-D4": 65.6, "LC-ωPBE-D3(BJ)": 77.2, "CCSD(T)": 75.2, "ωB97M-V in C-PCM": 74.2}, {"member": "H₃O⁺ (hydrolysis)", "PBE0-D3(BJ)": 82.8, "r²SCAN-D4": 77.9, "LC-ωPBE-D3(BJ)": 81.4, "CCSD(T)": 80.9, "ωB97M-V in C-PCM": 77.7}]}]}